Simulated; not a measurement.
{"material": "I4/mcm Cr₅B₃(001) on Cm AlGa₃N₄(010) [wurtzite (11-20)]", "family": "metals on semiconductors and insulators", "design": {"substrate": "AlGa3N4", "film": "Cr5B3", "fit": 1}, "method": "One abrupt interface between two stoichiometric slabs in vacuum, at 0 K, with the film strained to the substrate. Indices are on the axes of each space group's standard setting. Each crystal was relaxed beforehand in r²SCAN+rVV10 in VASP. The learned potential PET-MAD ranked its faces and endings, and with D3 chose the arrangement, and but for magnetic metals and some other magnets set the film's thinning and inner displacements and each slab's far face, which DFT holds as they are. r²SCAN+rVV10 in our DFT code (PAW, 480 eV, dipole correction) relaxed up to 6 Å on each side of the interface, and the same atoms of each slab alone, for up to three pairs of endings. The values are those of the pair with the highest work of separation less the cost of its two cuts, which is the potential's less what the bare slabs gain in DFT. Band edges are those of the unstrained bulk crystals in HSE06, plus any spin–orbit shift from r²SCAN in VASP, lined up by the atoms' potentials in each slab's middle, and followed to the interface along any field there.", "check_against_measurements": {"summary": "The barriers were compared with published measurements on 249 pairs, whatever face was measured and with a pair's two barriers related by its measured gap, and were 0.45 eV off for electrons and 0.53 for holes (root mean square), with the largest misses on wide gaps. Their differences between two substrates under one metal beat predicting none, though for electrons only narrowly without the gaps of over 5 eV, but those between two metals on one substrate didn't: they were 0.44 eV off against 0.38, though 70% of those measured at 0.2 eV or more had the right sign. The works were compared with those of 62 pairs, mostly from liquid drops on ceramics or glass and then raised by 28% (the median by which the solid metals' calculated surface energies exceed their liquids' measured surface tensions), and were 0.76 J/m² too high on average, most of all on nitrides, SiC and diamond, and their differences were worse than predicting none (1.04 against 0.54 J/m²). The dipole is unchecked. Where two metals' barriers were calculated to differ by 0.65 eV or more, the measured difference was typically a third of that, so a ranking of metals is the calculation's, and may not hold in real contacts. The 25 electron barriers that were calculated at 0.6 eV or less, with 1.5 eV or more for holes, were 0.5 eV too low on average. About a fifth of the library was added after this comparison: most of its magnets, ordered alloys and semimetals, every crystal of over 24 atoms, and those with Pr, Nd or a noble gas. Eleven electron barriers with those metals, seven of them Cr's, were then 0.77 eV off, or 0.43 without Cr on BN, which was 2.2 eV too low. Three more were stopped unfinished.", "properties": {"electron barrier": {"bar": "missed, with an error in a change of substrate of 0.63 eV, against a bar of 0.40 and 1.31 for predicting no change", "least_change_taken_as_resolved": "0.65 eV"}, "hole barrier": {"bar": "missed, with an error in a change of substrate of 0.80 eV, against a bar of 0.40 and 1.71 for predicting no change", "least_change_taken_as_resolved": "0.8 eV"}}, "failed": {"a barrier's change between two metals on one substrate": "an error of 0.44 eV, against a bar of 0.40 and 0.38 for predicting no change", "work of separation": "an error in a change of 1.04 J/m², against a bar of 0.45 and 0.54 for predicting no change"}}, "known_limit": "Against measurements of liquid metals on crystals with a gap, this method's works of separation did worse than predicting no change. They are those of ideal, clean faces, and can be many times the measured ones, above all on diamond, SiC and nitrides. Our DFT code often warns that a k-mesh, which is shifted off Γ, lacks the crystal's symmetry. For 107 bulk crystals with that warning, the HSE06 gaps were within 0.1 eV of VASP's. Its effect on the slabs is untested.", "warnings": ["AlGa₃N₄ is a small ordered cell, which stands for a crystal whose mixed atoms are usually disordered. Its gap and band edges may differ from a random one's by a few tenths of an eV.", "Nothing tests how far the two crystals would react in time, or whether this interface could be grown. Other faces, endings or oxygen contents can give very different values."], "substrate": {"formula": "AlGa3N4", "space_group": "Cm", "lattice_lengths_A": [11.642, 3.161, 5.475], "face": "(010)", "cells_in_the_ending": 1, "outer_planes_before_relaxing": "AlGa₃N₄, AlGa₃N₄ at 1.6 Å", "on_the_relaxed_bare_face": "each element's outermost atom lies at a depth of 0.0 Å for N, 0.2 Å for Ga and 0.3 Å for Al", "hse06_gap_eV": 3.73, "r2scan_rvv10_gap_without_spin_orbit_coupling_eV": 2.87, "spin_orbit_coupling_included": true, "bare_ionisation_energy_eV": 6.68, "bare_electron_affinity_eV": 2.95}, "film": {"formula": "Cr5B3", "space_group": "I4/mcm", "lattice_lengths_A": [5.404, 5.404, 9.836], "face": "(001)", "cells_in_the_ending": 1, "outer_planes_before_relaxing": "Cr₄, Cr₂B₄ at 1.4 Å, Cr₄ at 2.9 Å", "on_the_relaxed_bare_face": "each element's outermost atom lies at a depth of 0.0 Å for Cr and 1.4 Å for B", "note": "The lattice lengths are the unstrained crystal's, and the bare levels the strained film's.", "bare_work_function_eV": 4.49}, "fit": "2 cells of Cr₅B₃(001) on 1 of AlGa₃N₄(010), with [100] along [001], in 56.3 Å² and 192 atoms; the film is strained by +1.3% and −4.9% in the plane and +1.4% along its normal", "values": {"electron_barrier_eV": 1.08, "hole_barrier_eV": 2.65, "work_of_separation_J_per_m2": 3.98, "shortest_distance_across_A": 1.96, "interface_dipole_eV": 0.46}, "standard_errors": {}, "definitions": {"electron_barrier_eV": "The substrate's conduction edge less the Fermi level.", "hole_barrier_eV": "The Fermi level less the substrate's valence edge.", "work_of_separation_J_per_m2": "The energy to part the interface into two relaxed slabs, with the film still strained.", "shortest_distance_across_A": "The shortest distance between an atom of the substrate and one of the film.", "interface_dipole_eV": "How far joining raises the film's levels against the substrate's, from where a common vacuum level puts them."}, "search": ["the learned potential PET-MAD, with D3's dispersion, relaxed 32 placings of 3 pairs of endings, and has a work of separation of 4.37 J/m² for this one", "AlGa₃N₄ ends, before relaxing and in one cell of its face, in AlGa₃N₄, AlGa₃N₄ at 1.6 Å", "Cr₅B₃ ends, before relaxing and in one cell of its face, in Cr₄, Cr₂B₄ at 1.4 Å, Cr₄ at 2.9 Å", "AlGa₃N₄'s indices are on its ordered cell's axes, and its (010) is the (11-20) face of its parent wurtzite"], "other_endings": ["in the same DFT with Cr₅B₃ ending in B₂, Cr₄ at 1.0 Å, Cr₂B₄ at 2.5 Å, which ranks 0.46 J/m² behind: electron barrier 1.10 eV, hole barrier 2.63 eV, dipole +1.45 eV and work of separation 3.49 J/m², with a bare work function of 5.50 eV for Cr₅B₃ and B–N nearest across (its joined cell's furthest atom, of Ga, moved 0.25 Å)", "in the same DFT with Cr₅B₃ ending in B, Cr₄ at 1.0 Å, Cr₂B₄ at 2.5 Å (the cut goes through a plane of B₂, and leaves it partly filled, with B), which ranks 0.89 J/m² behind: electron barrier 1.35 eV, hole barrier 2.39 eV, dipole +0.74 eV and work of separation 3.15 J/m², with a bare work function of 5.03 eV for Cr₅B₃ and B–N nearest across (its joined cell's furthest atom, of B, moved 0.29 Å)"], "bonding": "shortest distance across 1.96 Å (Cr–N, the film's atom first); contacts within 1.17 times their covalent radii and 0.7 Å of both atoms' shortest: Cr–N 21.3 per nm² at 1.96–2.20 Å, Cr–Ga 24.9 per nm² at 2.34–3.04 Å, Cr–Al 7.1 per nm² at 2.46–2.67 Å", "structure": {"cell_A": [[5.475, 0.0, 0.0], [0.001, 10.274, 0.0], [0.0, 0.0, 46.08]], "symbols": "Ga Ga Ga Al N N N N Ga Ga Ga Al N N N N Ga Ga Ga Al N N N N Ga Ga Ga Al N N N N Ga Ga Ga Al N N N N Ga Ga Ga Al N N N N Ga Ga Ga Al N N N N Ga Ga Ga Al N N N N Ga Ga Ga Al N N N N Ga Ga Ga Al N N N N Ga Ga Ga Al N N N N Ga Ga Ga Al N N N N B B Cr Cr Cr Cr Cr Cr B B B B Cr Cr Cr Cr B B Cr Cr Cr Cr Cr Cr B B B B Cr Cr Cr Cr B B Cr Cr Cr Cr Cr Cr B B B B Cr Cr Cr Cr B B Cr Cr Cr Cr Cr Cr B B B B Cr Cr Cr Cr B B Cr Cr Cr Cr Cr Cr B B B B Cr Cr Cr Cr B B Cr Cr Cr Cr Cr Cr B B B B Cr Cr Cr Cr", "substrate_atoms": 96, "positions_from_the_learned_potential_A": [[2.54, 5.03, 6.99], [1.08, 2.45, 7.01], [2.56, 10.17, 6.99], [1.09, 7.61, 7.03], [2.76, 3.22, 6.85], [0.88, 0.65, 6.74], [2.71, 8.36, 6.8], [0.9, 5.85, 6.78], [5.45, 0.0, 8.31], [3.67, 7.72, 8.32], [5.46, 5.15, 8.31], [3.66, 2.59, 8.34], [0.04, 8.32, 8.38], [3.65, 5.78, 8.35], [5.44, 3.2, 8.36], [3.65, 0.69, 8.35], [2.73, 5.14, 9.96], [0.92, 2.58, 9.97], [2.74, 0.01, 9.97], [0.92, 7.72, 9.97], [2.78, 3.17, 9.95], [0.9, 0.63, 9.93], [2.71, 8.34, 9.94], [0.91, 5.81, 9.94], [5.48, 10.27, 11.53], [3.65, 7.72, 11.53], [0.01, 5.16, 11.53], [3.65, 2.59, 11.53], [0.04, 8.31, 11.53], [3.65, 5.77, 11.53], [5.44, 3.21, 11.53], [3.66, 0.69, 11.53], [2.74, 5.14, 13.11], [0.91, 2.58, 13.11], [2.75, 0.02, 13.11], [0.92, 7.72, 13.11], [2.78, 3.17, 13.11], [0.91, 0.64, 13.11], [2.7, 8.34, 13.11], [0.92, 5.83, 13.11], [5.48, 10.27, 14.69], [3.65, 7.72, 14.69], [0.01, 5.16, 14.69], [3.65, 2.59, 14.69], [0.04, 8.31, 14.69], [3.65, 5.77, 14.69], [5.44, 3.21, 14.69], [3.66, 0.69, 14.69], [2.74, 5.14, 16.27], [0.91, 2.58, 16.27], [2.75, 0.02, 16.27], [0.92, 7.72, 16.27], [2.78, 3.17, 16.27], [0.91, 0.64, 16.27], [2.7, 8.34, 16.27], [0.92, 5.83, 16.27], [5.48, 10.27, 17.85], [3.65, 7.72, 17.85], [0.01, 5.16, 17.85], [3.65, 2.59, 17.85], [0.04, 8.31, 17.85], [3.65, 5.77, 17.85], [5.44, 3.21, 17.85], [3.66, 0.69, 17.85], [2.75, 5.14, 19.43], [0.89, 2.6, 19.42], [2.72, 0.02, 19.4], [0.94, 7.71, 19.42], [2.75, 3.19, 19.4], [0.9, 0.65, 19.42], [2.73, 8.34, 19.43], [0.93, 5.82, 19.44], [5.41, 10.24, 20.92], [3.73, 7.72, 20.97], [0.04, 5.17, 21.03], [3.6, 2.58, 20.95], [0.1, 8.3, 21.03], [3.68, 5.78, 21.06], [5.37, 3.23, 21.03], [3.62, 0.7, 21.0], [2.79, 5.09, 22.6], [0.78, 2.5, 22.57], [2.67, 0.11, 22.57], [1.08, 7.81, 22.59], [2.61, 3.15, 22.44], [0.82, 0.58, 22.45], [2.83, 8.45, 22.48], [1.02, 5.91, 22.56], [0.13, 0.14, 24.12], [3.45, 7.98, 24.22], [0.49, 5.51, 24.34], [3.32, 2.83, 24.1], [1.02, 8.51, 24.44], [3.67, 4.83, 24.42], [5.29, 2.43, 24.35], [2.71, 0.93, 24.41], [3.2, 2.88, 39.34], [0.46, 0.31, 39.34], [1.44, 1.97, 38.71], [2.21, 4.54, 38.71], [4.95, 3.79, 38.71], [4.18, 1.22, 38.71], [0.46, 0.31, 37.15], [3.2, 2.88, 37.15], [3.83, 4.85, 37.27], [2.56, 0.91, 37.27], [5.29, 2.28, 37.27], [1.1, 3.48, 37.27], [4.99, 3.75, 35.76], [4.14, 1.18, 35.76], [1.4, 2.01, 35.76], [2.25, 4.57, 35.76], [0.46, 0.31, 34.74], [3.2, 2.88, 34.74], [4.14, 4.57, 33.71], [4.99, 2.0, 33.71], [2.26, 1.18, 33.71], [1.4, 3.75, 33.7], [3.2, 2.88, 32.24], [0.46, 0.31, 32.24], [1.1, 2.27, 32.24], [5.29, 3.49, 32.24], [2.55, 4.84, 32.24], [3.84, 0.92, 32.24], [2.25, 1.18, 30.78], [1.4, 3.75, 30.78], [4.14, 4.57, 30.78], [4.99, 2.0, 30.78], [3.2, 2.88, 29.76], [0.46, 0.31, 29.75], [1.41, 2.01, 28.72], [2.24, 4.56, 28.72], [5.0, 3.75, 28.73], [4.14, 1.18, 28.72], [0.47, 5.44, 27.3], [3.18, 2.88, 27.26], [3.85, 4.84, 27.3], [2.54, 0.92, 27.25], [5.28, 2.28, 27.26], [1.09, 3.46, 27.2], [4.99, 3.76, 25.76], [4.1, 1.21, 25.78], [1.33, 1.95, 25.7], [2.32, 4.55, 25.84], [3.2, 8.02, 39.34], [0.46, 5.45, 39.34], [1.44, 7.11, 38.71], [2.21, 9.68, 38.71], [4.95, 8.93, 38.71], [4.18, 6.36, 38.71], [0.46, 5.45, 37.15], [3.2, 8.02, 37.15], [3.84, 9.99, 37.27], [2.56, 6.04, 37.27], [5.29, 7.42, 37.27], [1.1, 8.61, 37.27], [4.99, 8.89, 35.76], [4.14, 6.32, 35.76], [1.4, 7.14, 35.76], [2.25, 9.71, 35.76], [0.46, 5.45, 34.74], [3.2, 8.02, 34.74], [4.14, 9.71, 33.71], [4.99, 7.14, 33.71], [2.26, 6.32, 33.71], [1.4, 8.89, 33.7], [3.2, 8.02, 32.24], [0.46, 5.45, 32.24], [1.11, 7.41, 32.24], [5.29, 8.62, 32.24], [2.55, 9.98, 32.24], [3.84, 6.05, 32.24], [2.26, 6.32, 30.78], [1.4, 8.89, 30.78], [4.14, 9.71, 30.78], [4.99, 7.14, 30.78], [3.2, 8.02, 29.75], [0.46, 5.44, 29.75], [1.4, 7.13, 28.73], [2.26, 9.72, 28.73], [4.99, 8.89, 28.72], [4.14, 6.33, 28.73], [0.46, 0.32, 27.3], [3.2, 8.02, 27.29], [3.83, 9.99, 27.21], [2.56, 6.05, 27.24], [5.29, 7.4, 27.24], [1.11, 8.63, 27.3], [5.06, 8.89, 25.83], [4.11, 6.27, 25.79], [1.42, 7.23, 25.84], [2.21, 9.74, 25.74]], "relaxed_positions_A": [[2.54, 5.03, 6.99], [1.08, 2.45, 7.01], [2.56, 10.17, 6.99], [1.09, 7.61, 7.03], [2.76, 3.22, 6.85], [0.88, 0.65, 6.74], [2.71, 8.36, 6.8], [0.9, 5.85, 6.78], [5.45, 0.0, 8.31], [3.67, 7.72, 8.32], [5.46, 5.15, 8.31], [3.66, 2.59, 8.34], [0.04, 8.32, 8.38], [3.65, 5.78, 8.35], [5.44, 3.2, 8.36], [3.65, 0.69, 8.35], [2.73, 5.14, 9.96], [0.92, 2.58, 9.97], [2.74, 0.01, 9.97], [0.92, 7.72, 9.97], [2.78, 3.17, 9.95], [0.9, 0.63, 9.93], [2.71, 8.34, 9.94], [0.91, 5.81, 9.94], [5.48, 10.27, 11.53], [3.65, 7.72, 11.53], [0.01, 5.16, 11.53], [3.65, 2.59, 11.53], [0.04, 8.31, 11.53], [3.65, 5.77, 11.53], [5.44, 3.21, 11.53], [3.66, 0.69, 11.53], [2.74, 5.14, 13.11], [0.91, 2.58, 13.11], [2.75, 0.02, 13.11], [0.92, 7.72, 13.11], [2.78, 3.17, 13.11], [0.91, 0.64, 13.11], [2.7, 8.34, 13.11], [0.92, 5.83, 13.11], [5.48, 10.27, 14.69], [3.65, 7.72, 14.69], [0.01, 5.16, 14.69], [3.65, 2.59, 14.69], [0.04, 8.31, 14.69], [3.65, 5.77, 14.69], [5.44, 3.21, 14.69], [3.66, 0.69, 14.69], [2.74, 5.14, 16.27], [0.91, 2.58, 16.27], [2.75, 0.02, 16.27], [0.92, 7.72, 16.27], [2.78, 3.17, 16.27], [0.91, 0.64, 16.27], [2.7, 8.34, 16.27], [0.92, 5.83, 16.27], [5.48, 10.27, 17.85], [3.65, 7.72, 17.85], [0.01, 5.16, 17.85], [3.65, 2.59, 17.85], [0.04, 8.31, 17.85], [3.65, 5.77, 17.85], [5.44, 3.21, 17.85], [3.66, 0.69, 17.85], [2.75, 5.14, 19.44], [0.89, 2.59, 19.44], [2.72, 0.02, 19.42], [0.95, 7.71, 19.43], [2.75, 3.19, 19.39], [0.9, 0.65, 19.41], [2.73, 8.34, 19.42], [0.94, 5.82, 19.43], [5.41, 10.24, 20.94], [3.73, 7.72, 20.99], [0.05, 5.18, 21.04], [3.6, 2.59, 20.96], [0.1, 8.3, 21.02], [3.69, 5.78, 21.04], [5.37, 3.23, 21.02], [3.63, 0.7, 21.0], [2.8, 5.1, 22.61], [0.77, 2.51, 22.59], [2.68, 0.1, 22.6], [1.08, 7.8, 22.61], [2.6, 3.16, 22.42], [0.82, 0.59, 22.46], [2.83, 8.45, 22.48], [1.02, 5.91, 22.55], [0.13, 0.13, 24.14], [3.41, 8.0, 24.27], [0.51, 5.5, 24.36], [3.28, 2.85, 24.11], [1.0, 8.5, 24.43], [3.64, 4.84, 24.4], [5.28, 2.44, 24.36], [2.71, 0.94, 24.42], [3.19, 2.89, 39.35], [0.46, 0.32, 39.35], [1.44, 1.98, 38.72], [2.21, 4.55, 38.72], [4.95, 3.8, 38.72], [4.17, 1.23, 38.72], [0.45, 0.32, 37.16], [3.19, 2.89, 37.16], [3.83, 4.86, 37.28], [2.55, 0.92, 37.28], [5.29, 2.29, 37.28], [1.09, 3.49, 37.28], [4.99, 3.76, 35.77], [4.13, 1.19, 35.77], [1.4, 2.02, 35.77], [2.25, 4.58, 35.77], [0.46, 0.32, 34.75], [3.19, 2.89, 34.75], [4.13, 4.58, 33.72], [4.99, 2.01, 33.72], [2.25, 1.19, 33.72], [1.4, 3.76, 33.72], [3.19, 2.89, 32.25], [0.46, 0.32, 32.25], [1.1, 2.28, 32.25], [5.28, 3.5, 32.25], [2.55, 4.85, 32.25], [3.84, 0.93, 32.25], [2.25, 1.2, 30.79], [1.4, 3.76, 30.79], [4.14, 4.58, 30.79], [4.99, 2.01, 30.79], [3.2, 2.88, 29.76], [0.46, 0.32, 29.76], [1.39, 2.01, 28.71], [2.25, 4.57, 28.73], [5.01, 3.76, 28.72], [4.12, 1.19, 28.71], [0.46, 5.45, 27.32], [3.19, 2.89, 27.33], [3.84, 4.85, 27.3], [2.53, 0.93, 27.25], [5.28, 2.29, 27.25], [1.1, 3.47, 27.19], [4.95, 3.79, 25.76], [4.11, 1.25, 25.78], [1.34, 1.96, 25.7], [2.32, 4.54, 25.85], [3.19, 8.03, 39.35], [0.46, 5.46, 39.35], [1.44, 7.12, 38.72], [2.21, 9.69, 38.72], [4.95, 8.94, 38.72], [4.17, 6.37, 38.72], [0.45, 5.46, 37.16], [3.19, 8.03, 37.16], [3.83, 10.0, 37.28], [2.55, 6.06, 37.28], [5.29, 7.43, 37.28], [1.09, 8.62, 37.28], [4.99, 8.9, 35.77], [4.14, 6.33, 35.77], [1.4, 7.15, 35.77], [2.25, 9.72, 35.77], [0.46, 5.46, 34.75], [3.19, 8.03, 34.75], [4.14, 9.72, 33.72], [4.99, 7.15, 33.72], [2.25, 6.33, 33.72], [1.4, 8.9, 33.72], [3.19, 8.03, 32.25], [0.46, 5.46, 32.25], [1.1, 7.42, 32.25], [5.28, 8.63, 32.25], [2.55, 9.99, 32.25], [3.84, 6.06, 32.25], [2.25, 6.33, 30.79], [1.4, 8.9, 30.79], [4.14, 9.72, 30.79], [4.99, 7.15, 30.79], [3.2, 8.03, 29.76], [0.46, 5.45, 29.76], [1.4, 7.15, 28.74], [2.27, 9.72, 28.72], [5.0, 8.91, 28.72], [4.13, 6.34, 28.73], [0.46, 0.33, 27.33], [3.19, 8.03, 27.31], [3.83, 10.0, 27.19], [2.55, 6.05, 27.24], [5.29, 7.41, 27.24], [1.1, 8.64, 27.3], [5.04, 8.9, 25.84], [4.12, 6.28, 25.81], [1.42, 7.22, 25.86], [2.19, 9.74, 25.74]], "largest_force_eV_per_A": 0.036}, "run_times": ["structure search with the learned potential PET-MAD and D3 (192 atoms): 538 s on 16 vCPUs (Intel Xeon).", "r²SCAN+rVV10 potentials and edges of a bulk crystal in our DFT code (8 atoms): 8 s on 16 vCPUs (Intel Xeon).", "HSE06 band edges of a bulk crystal in our DFT code (8 atoms): 14 s on 16 vCPUs (Intel Xeon).", "r²SCAN+rVV10 relaxation of a slab in our DFT code, 7 runs (96 to 192 atoms): 85 to 719 s each on 16 vCPUs (AMD EPYC).", "r²SCAN+rVV10 single point of a slab in our DFT code, 7 runs (96 to 192 atoms): 66 to 551 s each on 16 vCPUs (AMD EPYC, Intel Xeon)."]}